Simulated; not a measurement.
{"formula": "Eu2SiTe2S2", "space_group": "P2_1/m", "property": "magnetic ground state among collinear orders", "method": {"name": "r²SCAN+rVV10", "program": "dft", "known_error": "On compounds whose moments are Eu's in our tests, it told rightly whether a magnet has a net moment or is an antiferromagnet in 40 of 65, gave a net moment to 25 of the 51 antiferromagnets, and gave moments to all 6 that have no magnetic order. Its competing phases and elements may have used any of our builds. Put on one zero, their energies agreed within 0.13 meV per atom in nine of ten, but about one magnetic run in fifty ended in another state."}, "notes": ["The moments are spins alone, and a site's is that within a sphere whose radius is about 0.4 of its atom's shortest bond.", "A label such as Eu1 counts that element's sites, in the structure's order.", "The values with spin–orbit coupling rest on a further run, with no atom moved and the spins started along c. All the others leave it out.", "The polarisation is averaged over about 0.1 eV.", "r²SCAN can make the volume of a compound of divalent Eu 5% too small."], "caution": "Some of these results are doubtful; see the notes after them.", "values": {"magnetic_order": "ferromagnetic", "kind_of_order_is_decided_in_this_method": false, "net_moment_μB_per_formula_unit": 14.0, "magnetisation_T": 0.87, "site_moments_μB": {"Eu1": 6.86, "Eu2": 6.85, "S": -0.03}, "spin_polarisation_at_fermi_level_percent": 84, "with_spin_orbit": {"sizes_of_spin_moments_μB": {"Eu": 6.82}, "net_spin_moment_μB_per_formula_unit": 13.91}, "without_it_on_the_same_k_points": {"sizes_of_spin_moments_μB": {"Eu": 6.86}, "net_spin_moment_μB_per_formula_unit": 13.99}, "list_of_orders": [{"order": "parallel spins", "energy_meV_per_magnetic_atom": 0}, {"order": "spins opposed in none of the Eu1–Eu2 pairs at 4.18 Å, half of the Eu1–Eu1 pairs at 4.24 Å, half of the Eu2–Eu2 pairs at 5.45 Å, half of the Eu1–Eu2 pairs at 6.04 Å, half at 6.06 Å, all of the Eu1–Eu1 pairs at 6.70 Å and none of the Eu1–Eu2 pairs at 6.82 Å", "energy_meV_per_magnetic_atom": 1.9}, {"order": "spins opposed in none of the Eu1–Eu2 pairs at 4.18 Å, none of the Eu1–Eu1 pairs at 4.24 Å, all of the Eu2–Eu2 pairs at 5.45 Å, none of the Eu1–Eu2 pairs at 6.04 Å, none at 6.06 Å, none of the Eu1–Eu1 pairs at 6.70 Å and all of the Eu1–Eu2 pairs at 6.82 Å", "energy_meV_per_magnetic_atom": 3.5}, {"order": "spins opposed in none of the Eu1–Eu2 pairs at 4.18 Å, all of the Eu1–Eu1 pairs at 4.24 Å, none of the Eu2–Eu2 pairs at 5.45 Å, all of the Eu1–Eu2 pairs at 6.04 Å, all at 6.06 Å, none of the Eu1–Eu1 pairs at 6.70 Å and all of the Eu1–Eu2 pairs at 6.82 Å", "energy_meV_per_magnetic_atom": 4.4}]}, "structure": {"cell": {"a": 6.975, "b": 6.705, "c": 8.421, "beta": 107.38}, "sites": [["Eu", "2e", 0.195, 0.25, 0.047], ["Eu", "2e", 0.2196, 0.25, 0.5572], ["Si", "2e", 0.7769, 0.25, 0.6907], ["Te", "2e", 0.5973, 0.25, 0.3868], ["Te", "2e", 0.607, 0.25, 0.9133], ["S", "4f", 0.0188, 0.5046, 0.2593]], "relaxed_in": "r²SCAN+rVV10", "starting_structure": "a guess, made by putting other elements into another crystal's structure, and relaxing or resizing it with learned potentials"}, "ground_state": {"method": "r²SCAN+rVV10", "program": "dft", "energy_above_hull_meV_per_atom": 0}, "notes_on_the_results": {"notes": ["By their coarse meshes of k-points, the list's energies can be several meV off.", "The magnetic order is undecided, since the lowest states are too close to rank with confidence. One of them has opposed spins and no net moment, and the values are for another. The pairs that Te or S bridges at over 140° are Eu–S–Eu at 6.04 Å (172°) and 6.06 Å (178°); and Eu–Te–Eu at 6.98 Å (146°) and 7.15 Å (145°).", "This is the lowest state found from 26 collinear starts. The list's distances and energies, per Eu, are from rougher runs with fewer k-points, on the structure relaxed from parallel spins. With the full k-points, and relaxed only where that promised a gain, the best other state lies 2.0 meV per Eu higher. The list leaves out further states, from +3.6 up.", "It isn't a half-metal: the minority spin has a gap of 1.01 eV, but the Fermi level lies 0.14 eV above it. r²SCAN puts europium's filled 4f states too high, which often closes a gap, and then makes its magnetic order and spin polarisation unreliable. In that functional the crystal's electrons nearly fill whole bands, so the real one may well be a semiconductor.", "Spin–orbit coupling takes the ground state's density of states at the Fermi level from 0.14 to 1.33 per eV per atom. So large a change may come from a sharp peak, and is then unreliable.", "r²SCAN+rVV10 can choose the wrong magnetic order in a metal."]}}